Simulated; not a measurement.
{"material": "R-3m Al₄C₃(0001) on P6₃mc GaN(11-20)", "family": "junctions of semiconductors and insulators", "design": {"substrate": "GaN", "film": "Al4C3", "fit": 1}, "method": "One abrupt interface between two stoichiometric slabs in vacuum, at 0 K, with the film strained to the substrate. Indices are on the axes of each space group's standard setting. Each crystal was relaxed beforehand in r²SCAN+rVV10 in VASP. The learned potential PET-MAD ranked its faces and endings, and with D3 chose the arrangement, and but for magnetic metals and some other magnets set the film's thinning and inner displacements and each slab's far face, which DFT holds as they are. r²SCAN+rVV10 in our DFT code (PAW, 480 eV, dipole correction) relaxed up to 6 Å on each side of the interface, and the same atoms of each slab alone, for up to three pairs of endings. The values are those of the pair with the highest work of separation less the cost of its two cuts, which is the potential's less what the bare slabs gain in DFT. Band edges are those of the unstrained bulk crystals in HSE06, plus any spin–orbit shift from r²SCAN in VASP, lined up by the atoms' potentials in each slab's middle, and followed to the interface along any field there.", "check_against_measurements": {"summary": "The valence offsets were compared with published measurements on 103 pairs, whatever face was measured, and the conduction offsets on 40, many of them derived from measured gaps. They were 0.91 and 0.93 eV off (root mean square). Half of the valence offsets were within 0.38 eV, but 19 missed by over 1 eV, and the worst by 3.9 eV. Sorted afterwards, those with a face that is said to be made neutral by a partly filled plane, or with a warning of a field, did no better than predicting no change, and those with a gap of over 6 eV were about 1.2 eV off. The work and the dipole are unchecked. About a fifth of the library was added after this comparison: most of its magnets, ordered alloys and semimetals, every crystal of over 24 atoms, and those with Pr, Nd or a noble gas.", "properties": {"valence offset": {"bar": "missed, with a mean error in a change of 0.92 eV, against a bar of 0.35 and 1.76 for predicting no change", "least_change_taken_as_resolved": "0.95 eV"}, "conduction offset": {"bar": "missed, with a mean error in a change of 0.70 eV, against a bar of 0.35 and 1.42 for predicting no change", "least_change_taken_as_resolved": "0.95 eV"}}}, "known_limit": "Our DFT code often warns that a k-mesh, which is shifted off Γ, lacks the crystal's symmetry. For 107 bulk crystals with that warning, the HSE06 gaps were within 0.1 eV of VASP's. Its effect on the slabs is untested.", "warnings": ["Nothing tests how far the two crystals would react in time, or whether this interface could be grown. Other faces, endings or oxygen contents can give very different values."], "substrate": {"formula": "GaN", "space_group": "P6_3mc", "lattice_lengths_A": [3.182, 3.182, 5.183], "face": "(11-20)", "cells_in_the_ending": 1, "outer_planes_before_relaxing": "Ga₂N₂, Ga₂N₂ at 1.6 Å", "on_the_relaxed_bare_face": "each element's outermost atom lies at a depth of 0.0 Å for N and 0.2 Å for Ga", "hse06_gap_eV": 3.2, "r2scan_rvv10_gap_without_spin_orbit_coupling_eV": 2.32, "spin_orbit_coupling_included": true, "bare_ionisation_energy_eV": 6.62, "bare_electron_affinity_eV": 3.43}, "film": {"formula": "Al4C3", "space_group": "R-3m", "lattice_lengths_A": [3.33, 3.33, 24.898], "face": "(0001)", "cells_in_the_ending": 1, "outer_planes_before_relaxing": "Al, C at 0.3 Å, Al at 2.2 Å", "on_the_relaxed_bare_face": "each element's outermost atom lies at a depth of 0.0 Å for Al and 0.2 Å for C", "note": "The lattice lengths are the unstrained crystal's, and the bare levels the strained film's.", "hse06_gap_eV": 2.14, "r2scan_rvv10_gap_without_spin_orbit_coupling_eV": 1.67, "spin_orbit_coupling_included": false, "bare_ionisation_energy_eV": 4.61, "bare_electron_affinity_eV": 2.46}, "fit": "6 cells of Al₄C₃(0001) on 2 of GaN(11-20), with [10-10] along [1-100], in 57.1 Å² and 222 atoms; the film is strained by +3.8% and −4.5% in the plane and +0.2% along its normal", "values": {"valence_offset_eV": 1.24, "conduction_offset_eV": 0.19, "work_of_separation_J_per_m2": 1.38, "shortest_distance_across_A": 1.9, "interface_dipole_eV": -0.78, "alignment": "staggered (type II), with the lower conduction edge in GaN and the higher valence edge in Al₄C₃"}, "standard_errors": {}, "definitions": {"valence_offset_eV": "The film's valence edge less the substrate's.", "conduction_offset_eV": "The film's conduction edge less the substrate's.", "work_of_separation_J_per_m2": "The energy to part the interface into two relaxed slabs, with the film still strained.", "shortest_distance_across_A": "The shortest distance between an atom of the substrate and one of the film.", "interface_dipole_eV": "How far joining raises the film's levels against the substrate's, from where a common vacuum level puts them."}, "search": ["the learned potential PET-MAD, with D3's dispersion, relaxed 32 placings, and has a work of separation of 1.38 J/m² for this one", "GaN ends, before relaxing and in one cell of its face, in Ga₂N₂, Ga₂N₂ at 1.6 Å", "Al₄C₃ ends, before relaxing and in one cell of its face, in Al, C at 0.3 Å, Al at 2.2 Å"], "other_endings": [], "bonding": "shortest distance across 1.90 Å (Al–N, the film's atom first); contacts within 1.17 times their covalent radii and 0.7 Å of both atoms' shortest: Al–N 7.0 per nm² at 1.90–2.10 Å, C–Ga 3.5 per nm² at 2.18–2.27 Å, Al–Ga 8.8 per nm² at 2.55–2.80 Å", "structure": {"cell_A": [[0.0, 5.512, 0.0], [-10.366, 0.0, 0.0], [0.0, 0.0, 56.0]], "symbols": "Ga Ga N N Ga Ga N N Ga Ga N N Ga Ga N N Ga Ga N N Ga Ga N N Ga Ga N N Ga Ga N N Ga Ga N N Ga Ga N N Ga Ga N N Ga Ga N N Ga Ga N N Ga Ga N N Ga Ga N N Ga Ga N N Ga Ga N N Ga Ga N N Ga Ga N N Ga Ga N N Ga Ga N N Ga Ga N N Ga Ga N N Ga Ga N N Al C Al C Al C Al Al C Al C Al C Al Al C Al C Al C Al Al C Al C Al C Al Al C Al C Al C Al Al C Al C Al C Al Al C Al C Al C Al Al C Al C Al C Al Al C Al C Al C Al Al C Al C Al C Al Al C Al C Al C Al Al C Al C Al C Al Al C Al C Al C Al Al C Al C Al C Al Al C Al C Al C Al Al C Al C Al C Al Al C Al C Al C Al Al C Al C Al C Al", "substrate_atoms": 96, "positions_from_the_learned_potential_A": [[-0.13, 0.73, 6.96], [-2.72, 4.78, 6.95], [-1.93, 0.93, 6.73], [-4.52, 4.57, 6.73], [-0.0, 3.65, 8.28], [-2.59, 1.86, 8.28], [-1.95, 3.68, 8.32], [-4.54, 1.84, 8.32], [-0.01, 0.91, 9.93], [-2.6, 4.6, 9.93], [-1.96, 0.93, 9.9], [-4.55, 4.58, 9.9], [-0.0, 3.67, 11.5], [-2.59, 1.84, 11.5], [-1.95, 3.67, 11.5], [-4.54, 1.84, 11.5], [-0.0, 0.92, 13.09], [-2.59, 4.59, 13.09], [-1.95, 0.92, 13.09], [-4.54, 4.59, 13.09], [-0.0, 3.67, 14.68], [-2.59, 1.84, 14.68], [-1.95, 3.67, 14.68], [-4.54, 1.84, 14.68], [-0.0, 0.92, 16.27], [-2.59, 4.59, 16.27], [-1.95, 0.92, 16.27], [-4.54, 4.59, 16.27], [-0.0, 3.67, 17.86], [-2.59, 1.84, 17.86], [-1.95, 3.67, 17.86], [-4.54, 1.84, 17.86], [-10.36, 0.91, 19.44], [-2.6, 4.6, 19.45], [-1.95, 0.92, 19.46], [-4.54, 4.6, 19.47], [-0.02, 3.65, 21.01], [-2.6, 1.87, 21.02], [-1.98, 3.71, 21.07], [-4.54, 1.84, 21.04], [-0.03, 0.88, 22.6], [-2.55, 4.65, 22.7], [-1.99, 0.99, 22.67], [-4.53, 4.6, 22.74], [-10.15, 3.52, 24.1], [-2.71, 2.12, 24.07], [-1.72, 3.75, 24.19], [-4.63, 1.9, 24.21], [-5.31, 0.73, 6.96], [-7.9, 4.78, 6.95], [-7.12, 0.93, 6.73], [-9.71, 4.57, 6.73], [-5.18, 3.65, 8.28], [-7.77, 1.86, 8.28], [-7.13, 3.68, 8.32], [-9.72, 1.84, 8.32], [-5.19, 0.91, 9.93], [-7.78, 4.6, 9.93], [-7.14, 0.93, 9.9], [-9.73, 4.58, 9.9], [-5.18, 3.67, 11.5], [-7.77, 1.84, 11.5], [-7.14, 3.67, 11.5], [-9.73, 1.84, 11.5], [-5.18, 0.92, 13.09], [-7.77, 4.59, 13.09], [-7.14, 0.92, 13.09], [-9.73, 4.59, 13.09], [-5.18, 3.67, 14.68], [-7.77, 1.84, 14.68], [-7.14, 3.67, 14.68], [-9.73, 1.84, 14.68], [-5.18, 0.92, 16.27], [-7.77, 4.59, 16.27], [-7.14, 0.92, 16.27], [-9.73, 4.59, 16.27], [-5.18, 3.67, 17.86], [-7.77, 1.84, 17.86], [-7.14, 3.67, 17.86], [-9.73, 1.84, 17.86], [-5.19, 0.92, 19.45], [-7.77, 4.59, 19.43], [-7.14, 0.91, 19.45], [-9.73, 4.59, 19.45], [-5.16, 3.68, 21.06], [-7.78, 1.83, 21.03], [-7.11, 3.65, 20.99], [-9.74, 1.82, 21.02], [-5.16, 0.92, 22.64], [-7.79, 4.59, 22.53], [-7.1, 0.87, 22.59], [-9.72, 4.59, 22.56], [-5.41, 3.66, 24.21], [-7.76, 1.72, 24.18], [-7.3, 3.63, 24.09], [-9.66, 1.71, 24.09], [-7.75, 0.87, 49.27], [-7.75, 4.48, 49.03], [-7.75, 4.52, 47.09], [-7.75, 0.81, 46.08], [-9.47, 5.38, 45.09], [-9.48, 5.41, 43.18], [-7.75, 0.74, 42.84], [-9.48, 5.42, 41.03], [-7.75, 0.76, 40.69], [-7.75, 0.81, 38.78], [-9.48, 5.38, 37.78], [-9.48, 1.68, 36.78], [-9.48, 1.73, 34.87], [-9.48, 5.34, 34.53], [-0.84, 4.5, 32.72], [-9.48, 5.35, 32.38], [-9.42, 5.35, 30.42], [-7.75, 4.45, 29.33], [-7.69, 0.75, 28.23], [-7.64, 0.79, 26.16], [-5.65, 1.6, 26.03], [-0.84, 0.87, 49.27], [-0.84, 4.48, 49.03], [-0.84, 4.52, 47.09], [-0.84, 0.81, 46.08], [-2.56, 5.38, 45.09], [-2.56, 5.41, 43.18], [-0.84, 0.74, 42.84], [-2.57, 5.42, 41.03], [-0.84, 0.76, 40.69], [-0.84, 0.81, 38.78], [-2.57, 5.38, 37.78], [-2.57, 1.68, 36.78], [-2.56, 1.73, 34.87], [-2.57, 5.34, 34.53], [-4.29, 4.5, 32.72], [-2.56, 5.35, 32.38], [-2.53, 5.42, 30.5], [-0.79, 4.43, 29.53], [-0.74, 0.67, 28.5], [-0.89, 0.69, 26.59], [-9.65, 1.55, 25.97], [-9.48, 3.63, 49.27], [-9.48, 1.73, 49.03], [-9.47, 1.76, 47.09], [-9.48, 3.57, 46.08], [-0.84, 2.62, 45.09], [-0.84, 2.65, 43.18], [-9.48, 3.5, 42.84], [-0.84, 2.67, 41.03], [-9.48, 3.52, 40.69], [-9.48, 3.56, 38.78], [-0.84, 2.62, 37.78], [-0.84, 4.44, 36.78], [-0.84, 4.49, 34.87], [-0.84, 2.58, 34.53], [-2.57, 1.75, 32.72], [-0.84, 2.6, 32.38], [-0.78, 2.6, 30.47], [-9.44, 1.68, 29.37], [-9.52, 3.5, 28.27], [-9.57, 3.55, 26.29], [-7.7, 4.3, 25.86], [-4.29, 0.87, 49.27], [-4.29, 4.48, 49.03], [-4.29, 4.52, 47.09], [-4.29, 0.81, 46.08], [-6.02, 5.38, 45.09], [-6.02, 5.41, 43.18], [-4.29, 0.74, 42.84], [-6.02, 5.42, 41.03], [-4.29, 0.76, 40.69], [-4.29, 0.81, 38.78], [-6.02, 5.38, 37.78], [-6.02, 1.68, 36.78], [-6.02, 1.73, 34.87], [-6.02, 5.34, 34.53], [-7.75, 4.5, 32.72], [-6.02, 5.35, 32.38], [-6.09, 5.36, 30.46], [-4.33, 4.44, 29.57], [-4.35, 0.74, 28.69], [-4.24, 0.7, 26.85], [-2.57, 1.56, 26.77], [-2.57, 3.63, 49.27], [-2.57, 1.73, 49.03], [-2.56, 1.76, 47.09], [-2.57, 3.57, 46.08], [-4.29, 2.62, 45.09], [-4.29, 2.65, 43.18], [-2.57, 3.5, 42.84], [-4.29, 2.67, 41.03], [-2.56, 3.52, 40.69], [-2.57, 3.56, 38.78], [-4.29, 2.62, 37.78], [-4.29, 4.44, 36.78], [-4.29, 4.49, 34.87], [-4.29, 2.58, 34.53], [-6.02, 1.75, 32.72], [-4.29, 2.6, 32.38], [-4.34, 2.66, 30.5], [-2.54, 1.68, 29.56], [-2.53, 3.51, 28.69], [-2.62, 3.43, 26.85], [-1.16, 4.35, 26.08], [-6.02, 3.63, 49.27], [-6.02, 1.73, 49.03], [-6.02, 1.76, 47.09], [-6.02, 3.57, 46.08], [-7.75, 2.62, 45.09], [-7.75, 2.65, 43.18], [-6.02, 3.5, 42.84], [-7.75, 2.67, 41.03], [-6.02, 3.52, 40.69], [-6.02, 3.56, 38.78], [-7.75, 2.62, 37.78], [-7.75, 4.44, 36.78], [-7.75, 4.49, 34.87], [-7.75, 2.58, 34.53], [-9.48, 1.75, 32.72], [-7.75, 2.6, 32.38], [-7.78, 2.59, 30.41], [-6.07, 1.69, 29.48], [-6.06, 3.46, 28.43], [-5.94, 3.5, 26.48], [-4.23, 4.37, 26.67]], "relaxed_positions_A": [[-0.13, 0.73, 6.96], [-2.72, 4.78, 6.95], [-1.93, 0.93, 6.73], [-4.52, 4.57, 6.73], [-0.0, 3.65, 8.28], [-2.59, 1.86, 8.28], [-1.95, 3.68, 8.32], [-4.54, 1.84, 8.32], [-0.01, 0.91, 9.93], [-2.6, 4.6, 9.93], [-1.96, 0.93, 9.9], [-4.55, 4.58, 9.9], [-0.0, 3.67, 11.5], [-2.59, 1.84, 11.5], [-1.95, 3.67, 11.5], [-4.54, 1.84, 11.5], [-0.0, 0.92, 13.09], [-2.59, 4.59, 13.09], [-1.95, 0.92, 13.09], [-4.54, 4.59, 13.09], [-0.0, 3.67, 14.68], [-2.59, 1.84, 14.68], [-1.95, 3.67, 14.68], [-4.54, 1.84, 14.68], [-0.0, 0.92, 16.27], [-2.59, 4.59, 16.27], [-1.95, 0.92, 16.27], [-4.54, 4.59, 16.27], [-0.0, 3.67, 17.86], [-2.59, 1.84, 17.86], [-1.95, 3.67, 17.86], [-4.54, 1.84, 17.86], [-10.36, 0.91, 19.44], [-2.6, 4.6, 19.46], [-1.95, 0.93, 19.46], [-4.54, 4.6, 19.47], [-0.02, 3.65, 21.01], [-2.6, 1.87, 21.03], [-1.97, 3.71, 21.06], [-4.54, 1.84, 21.04], [-0.03, 0.88, 22.6], [-2.55, 4.66, 22.71], [-1.99, 0.99, 22.68], [-4.53, 4.6, 22.73], [-10.15, 3.53, 24.1], [-2.69, 2.11, 24.1], [-1.71, 3.76, 24.2], [-4.63, 1.91, 24.22], [-5.31, 0.73, 6.96], [-7.9, 4.78, 6.95], [-7.12, 0.93, 6.73], [-9.71, 4.57, 6.73], [-5.18, 3.65, 8.28], [-7.77, 1.86, 8.28], [-7.13, 3.68, 8.32], [-9.72, 1.84, 8.32], [-5.19, 0.91, 9.93], [-7.78, 4.6, 9.93], [-7.14, 0.93, 9.9], [-9.73, 4.58, 9.9], [-5.18, 3.67, 11.5], [-7.77, 1.84, 11.5], [-7.14, 3.67, 11.5], [-9.73, 1.84, 11.5], [-5.18, 0.92, 13.09], [-7.77, 4.59, 13.09], [-7.14, 0.92, 13.09], [-9.73, 4.59, 13.09], [-5.18, 3.67, 14.68], [-7.77, 1.84, 14.68], [-7.14, 3.67, 14.68], [-9.73, 1.84, 14.68], [-5.18, 0.92, 16.27], [-7.77, 4.59, 16.27], [-7.14, 0.92, 16.27], [-9.73, 4.59, 16.27], [-5.18, 3.67, 17.86], [-7.77, 1.84, 17.86], [-7.14, 3.67, 17.86], [-9.73, 1.84, 17.86], [-5.19, 0.92, 19.45], [-7.77, 4.59, 19.44], [-7.14, 0.91, 19.45], [-9.73, 4.59, 19.45], [-5.16, 3.68, 21.07], [-7.78, 1.83, 21.04], [-7.11, 3.65, 20.99], [-9.74, 1.82, 21.02], [-5.16, 0.93, 22.64], [-7.79, 4.58, 22.53], [-7.09, 0.87, 22.59], [-9.71, 4.59, 22.56], [-5.4, 3.67, 24.22], [-7.75, 1.71, 24.19], [-7.29, 3.63, 24.09], [-9.65, 1.72, 24.08], [-7.75, 0.85, 49.29], [-7.75, 4.46, 49.05], [-7.74, 4.5, 47.11], [-7.75, 0.79, 46.09], [-9.47, 5.36, 45.11], [-9.47, 5.39, 43.2], [-7.74, 0.72, 42.86], [-9.47, 5.4, 41.04], [-7.74, 0.74, 40.71], [-7.74, 0.79, 38.79], [-9.47, 5.36, 37.8], [-9.47, 1.66, 36.8], [-9.47, 1.71, 34.89], [-9.47, 5.32, 34.55], [-0.83, 4.49, 32.73], [-9.47, 5.34, 32.39], [-9.41, 5.34, 30.44], [-7.75, 4.43, 29.34], [-7.68, 0.73, 28.22], [-7.63, 0.79, 26.16], [-5.65, 1.58, 26.02], [-0.84, 0.85, 49.29], [-0.84, 4.46, 49.05], [-0.83, 4.5, 47.11], [-0.84, 0.79, 46.09], [-2.56, 5.36, 45.11], [-2.56, 5.39, 43.2], [-0.83, 0.72, 42.86], [-2.56, 5.4, 41.04], [-0.83, 0.74, 40.71], [-0.83, 0.79, 38.79], [-2.56, 5.36, 37.8], [-2.56, 1.66, 36.8], [-2.56, 1.71, 34.89], [-2.56, 5.32, 34.55], [-4.29, 4.49, 32.73], [-2.56, 5.34, 32.39], [-2.52, 5.42, 30.52], [-0.79, 4.42, 29.53], [-0.72, 0.66, 28.49], [-0.89, 0.68, 26.59], [-9.64, 1.55, 25.97], [-9.47, 3.61, 49.29], [-9.47, 1.71, 49.05], [-9.47, 1.74, 47.11], [-9.47, 3.55, 46.09], [-0.83, 2.6, 45.11], [-0.83, 2.63, 43.2], [-9.47, 3.48, 42.86], [-0.83, 2.65, 41.04], [-9.47, 3.5, 40.71], [-9.47, 3.55, 38.79], [-0.83, 2.61, 37.8], [-0.83, 4.42, 36.8], [-0.83, 4.47, 34.89], [-0.83, 2.56, 34.55], [-2.56, 1.73, 32.73], [-0.83, 2.58, 32.39], [-0.78, 2.6, 30.48], [-9.44, 1.67, 29.37], [-9.53, 3.49, 28.27], [-9.58, 3.55, 26.3], [-7.7, 4.3, 25.86], [-4.29, 0.85, 49.29], [-4.29, 4.46, 49.05], [-4.29, 4.5, 47.11], [-4.29, 0.79, 46.09], [-6.02, 5.36, 45.11], [-6.02, 5.39, 43.2], [-4.29, 0.72, 42.86], [-6.02, 5.4, 41.04], [-4.29, 0.74, 40.71], [-4.29, 0.79, 38.79], [-6.02, 5.36, 37.8], [-6.02, 1.66, 36.8], [-6.02, 1.71, 34.89], [-6.02, 5.32, 34.55], [-7.74, 4.49, 32.73], [-6.02, 5.34, 32.39], [-6.08, 5.35, 30.48], [-4.32, 4.43, 29.59], [-4.35, 0.73, 28.69], [-4.23, 0.68, 26.85], [-2.57, 1.55, 26.78], [-2.56, 3.61, 49.29], [-2.56, 1.71, 49.05], [-2.56, 1.74, 47.11], [-2.56, 3.55, 46.09], [-4.29, 2.6, 45.11], [-4.29, 2.63, 43.2], [-2.56, 3.48, 42.86], [-4.29, 2.65, 41.04], [-2.56, 3.5, 40.71], [-2.56, 3.55, 38.79], [-4.29, 2.61, 37.8], [-4.29, 4.42, 36.8], [-4.29, 4.47, 34.89], [-4.29, 2.56, 34.55], [-6.02, 1.73, 32.73], [-4.29, 2.58, 32.39], [-4.33, 2.66, 30.52], [-2.55, 1.68, 29.58], [-2.53, 3.5, 28.69], [-2.63, 3.42, 26.85], [-1.17, 4.35, 26.08], [-6.02, 3.61, 49.29], [-6.02, 1.71, 49.05], [-6.01, 1.74, 47.11], [-6.02, 3.55, 46.09], [-7.74, 2.6, 45.11], [-7.74, 2.63, 43.2], [-6.02, 3.48, 42.86], [-7.74, 2.65, 41.04], [-6.02, 3.5, 40.71], [-6.02, 3.55, 38.79], [-7.74, 2.61, 37.8], [-7.74, 4.42, 36.8], [-7.74, 4.47, 34.89], [-7.74, 2.56, 34.55], [-9.47, 1.73, 32.73], [-7.74, 2.58, 32.39], [-7.77, 2.57, 30.42], [-6.07, 1.68, 29.48], [-6.07, 3.46, 28.44], [-5.94, 3.49, 26.49], [-4.23, 4.36, 26.67]], "largest_force_eV_per_A": 0.054}, "run_times": ["structure search with the learned potential PET-MAD and D3 (222 atoms): 305 s on 16 vCPUs (Intel Xeon).", "r²SCAN+rVV10 potentials and edges of a bulk crystal in our DFT code, 2 runs (4 to 7 atoms): 5 to 6 s each on 16 vCPUs (AMD EPYC, Intel Xeon).", "HSE06 band edges of a bulk crystal in our DFT code, 2 runs (4 to 7 atoms): 9 to 17 s each on 16 vCPUs (AMD EPYC, Intel Xeon).", "r²SCAN+rVV10 relaxation of a slab in our DFT code, 3 runs (96 to 222 atoms): 81 to 438 s each on 16 vCPUs (Intel Xeon).", "r²SCAN+rVV10 single point of a slab in our DFT code, 3 runs (96 to 222 atoms): 35 to 164 s each on 16 vCPUs (Intel Xeon)."]}